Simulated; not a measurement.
{"material": "Pa-3 MgTe₂(100) on Fm-3m SrS(100)", "family": "junctions of semiconductors and insulators", "design": {"substrate": "SrS", "film": "MgTe2", "fit": 1}, "method": "One abrupt interface between two stoichiometric slabs in vacuum, at 0 K, with the film strained to the substrate. Indices are on the axes of each space group's standard setting. Each crystal was relaxed beforehand in r²SCAN+rVV10 in VASP. The learned potential PET-MAD ranked its faces and endings, and with D3 chose the arrangement, and but for magnetic metals and some other magnets set the film's thinning and inner displacements and each slab's far face, which DFT holds as they are. r²SCAN+rVV10 in our DFT code (PAW, 480 eV, dipole correction) relaxed up to 6 Å on each side of the interface, and the same atoms of each slab alone, for up to three pairs of endings. The values are those of the pair with the highest work of separation less the cost of its two cuts, which is the potential's less what the bare slabs gain in DFT. Band edges are those of the unstrained bulk crystals in HSE06, plus any spin–orbit shift from r²SCAN in VASP, lined up by the atoms' potentials in each slab's middle, and followed to the interface along any field there.", "check_against_measurements": {"summary": "The valence offsets were compared with published measurements on 103 pairs, whatever face was measured, and the conduction offsets on 40, many of them derived from measured gaps. They were 0.91 and 0.93 eV off (root mean square). Half of the valence offsets were within 0.38 eV, but 19 missed by over 1 eV, and the worst by 3.9 eV. Sorted afterwards, those with a face that is said to be made neutral by a partly filled plane, or with a warning of a field, did no better than predicting no change, and those with a gap of over 6 eV were about 1.2 eV off. The work and the dipole are unchecked. About a fifth of the library was added after this comparison: most of its magnets, ordered alloys and semimetals, every crystal of over 24 atoms, and those with Pr, Nd or a noble gas.", "properties": {"valence offset": {"bar": "missed, with a mean error in a change of 0.92 eV, against a bar of 0.35 and 1.76 for predicting no change", "least_change_taken_as_resolved": "0.95 eV"}, "conduction offset": {"bar": "missed, with a mean error in a change of 0.70 eV, against a bar of 0.35 and 1.42 for predicting no change", "least_change_taken_as_resolved": "0.95 eV"}}}, "known_limit": "Our DFT code often warns that a k-mesh, which is shifted off Γ, lacks the crystal's symmetry. For 107 bulk crystals with that warning, the HSE06 gaps were within 0.1 eV of VASP's. Its effect on the slabs is untested.", "warnings": ["Nothing tests how far the two crystals would react in time, or whether this interface could be grown. Other faces, endings or oxygen contents can give very different values."], "substrate": {"formula": "SrS", "space_group": "Fm-3m", "lattice_lengths_A": [6.025, 6.025, 6.025], "face": "(100)", "cells_in_the_ending": 1, "outer_planes_before_relaxing": "SrS, SrS at 3.0 Å", "on_the_relaxed_bare_face": "each element's outermost atom lies at a depth of 0.0 Å for S and 0.0 Å for Sr", "hse06_gap_eV": 3.42, "r2scan_rvv10_gap_without_spin_orbit_coupling_eV": 2.86, "spin_orbit_coupling_included": true, "bare_ionisation_energy_eV": 5.1, "bare_electron_affinity_eV": 1.69}, "film": {"formula": "MgTe2", "space_group": "Pa-3", "lattice_lengths_A": [7.043, 7.043, 7.043], "face": "(100)", "cells_in_the_ending": 1, "outer_planes_before_relaxing": "Te₂, Mg₂ at 0.8 Å, Te₂ at 1.6 Å", "on_the_relaxed_bare_face": "each element's outermost atom lies at a depth of 0.0 Å for Te and 1.2 Å for Mg", "note": "The lattice lengths are the unstrained crystal's, and the bare levels the strained film's.", "hse06_gap_eV": 1.74, "r2scan_rvv10_gap_without_spin_orbit_coupling_eV": 1.33, "spin_orbit_coupling_included": true, "bare_ionisation_energy_eV": 5.45, "bare_electron_affinity_eV": 3.7}, "fit": "2 cells of MgTe₂(100) on 5 of SrS(100), with [01-1] along [01-3], in 90.7 Å² and 144 atoms; the film is strained by −4.4% and −4.4% in the plane and +3.5% along its normal", "values": {"valence_offset_eV": 0.47, "conduction_offset_eV": -1.2, "work_of_separation_J_per_m2": 0.33, "shortest_distance_across_A": 3.01, "interface_dipole_eV": 0.82, "alignment": "straddling (type I), with the lower conduction edge in MgTe₂ and the higher valence edge in MgTe₂"}, "standard_errors": {}, "definitions": {"valence_offset_eV": "The film's valence edge less the substrate's.", "conduction_offset_eV": "The film's conduction edge less the substrate's.", "work_of_separation_J_per_m2": "The energy to part the interface into two relaxed slabs, with the film still strained.", "shortest_distance_across_A": "The shortest distance between an atom of the substrate and one of the film.", "interface_dipole_eV": "How far joining raises the film's levels against the substrate's, from where a common vacuum level puts them."}, "search": ["the learned potential PET-MAD, with D3's dispersion, relaxed 32 placings, and has a work of separation of 0.35 J/m² for this one", "SrS ends, before relaxing and in one cell of its face, in SrS, SrS at 3.0 Å", "MgTe₂ ends, before relaxing and in one cell of its face, in Te₂, Mg₂ at 0.8 Å, Te₂ at 1.6 Å"], "other_endings": [], "bonding": "shortest distance across 3.01 Å (Te–S, the film's atom first); contacts within 1.17 times their covalent radii and 0.7 Å of both atoms' shortest: Te–Sr 4.4 per nm² at 3.43–3.51 Å", "structure": {"cell_A": [[4.26, 8.521, 0.0], [-8.521, 4.26, 0.0], [0.0, 0.0, 56.0]], "symbols": "Sr S Sr S Sr S Sr S Sr S Sr S Sr S Sr S Sr S Sr S Sr S Sr S Sr S Sr S Sr S Sr S Sr S Sr S Sr S Sr S Sr S Sr S Sr S Sr S Sr S Sr S Sr S Sr S Sr S Sr S Te Te Mg Mg Te Te Te Te Mg Mg Te Te Te Te Mg Mg Te Te Te Te Mg Mg Te Te Te Te Mg Mg Te Te Te Te Mg Mg Te Te Te Te Mg Mg Te Te Te Te Mg Mg Te Te Te Te Mg Mg Te Te Te Te Mg Mg Te Te Te Te Mg Mg Te Te Te Te Mg Mg Te Te Te Te Mg Mg Te Te Te Te Mg Mg Te Te", "substrate_atoms": 60, "positions_from_the_learned_potential_A": [[-2.13, 6.39, 7.09], [-4.26, 8.52, 7.04], [-4.26, 4.26, 10.03], [-2.13, 6.39, 10.04], [-2.13, 6.39, 13.05], [-4.26, 4.26, 13.05], [-4.26, 4.26, 16.06], [-2.13, 6.39, 16.06], [-2.13, 6.4, 19.1], [-4.26, 4.25, 19.06], [-4.24, 4.28, 22.04], [-2.15, 6.43, 22.03], [-2.13, 10.65, 7.09], [-8.52, 4.26, 7.04], [-4.26, 8.52, 10.03], [-2.13, 10.65, 10.04], [-2.13, 10.65, 13.05], [-4.26, 8.52, 13.05], [-4.26, 8.52, 16.06], [-2.13, 10.65, 16.06], [-2.13, 10.64, 19.09], [-4.27, 8.52, 19.07], [-4.3, 8.48, 22.09], [-2.09, 10.62, 22.05], [-6.39, 6.39, 7.09], [0.0, 4.26, 7.04], [-8.52, 4.26, 10.03], [-6.39, 6.39, 10.04], [-6.39, 6.39, 13.05], [0.0, 0.0, 13.05], [0.0, 0.0, 16.06], [-6.39, 6.39, 16.06], [-6.4, 6.38, 19.09], [-4.26, 12.77, 19.07], [-4.26, 12.76, 22.08], [-6.41, 6.32, 22.0], [2.13, 6.39, 7.09], [0.0, 8.52, 7.04], [0.0, 4.26, 10.03], [2.13, 6.39, 10.04], [2.13, 6.39, 13.05], [-0.0, 4.26, 13.05], [-0.0, 4.26, 16.06], [2.13, 6.39, 16.06], [2.13, 6.39, 19.1], [-0.0, 4.26, 19.06], [0.01, 4.28, 22.09], [2.13, 6.4, 22.06], [-2.13, 2.13, 7.09], [-4.26, 4.26, 7.04], [0.0, 8.52, 10.03], [-2.13, 2.13, 10.04], [-2.13, 2.13, 13.05], [-0.0, 8.52, 13.05], [-0.0, 8.52, 16.06], [-2.13, 2.13, 16.06], [-2.12, 2.13, 19.09], [0.01, 8.53, 19.07], [0.01, 8.49, 22.1], [-2.1, 2.17, 22.05], [-6.79, 6.28, 48.96], [3.39, 7.68, 48.96], [-5.2, 4.2, 47.79], [-0.84, 1.77, 47.79], [0.61, 10.33, 47.24], [-1.03, 4.62, 47.25], [0.12, 1.42, 45.15], [1.75, 7.19, 45.15], [-1.91, 5.08, 44.42], [0.19, 9.43, 44.42], [-1.85, 2.4, 43.51], [0.76, 5.22, 43.52], [-6.69, 6.29, 41.57], [3.48, 7.73, 41.57], [-5.14, 4.05, 40.73], [-0.88, 1.92, 40.72], [-3.59, 1.82, 39.87], [-0.98, 4.64, 39.87], [0.08, 1.44, 37.93], [1.74, 7.14, 37.93], [-1.95, 5.12, 37.08], [0.19, 9.38, 37.07], [-1.85, 2.4, 36.22], [0.76, 5.22, 36.23], [-6.69, 6.29, 34.28], [3.48, 7.73, 34.29], [-5.14, 4.05, 33.44], [-0.88, 1.92, 33.43], [-3.59, 1.82, 32.58], [-0.98, 4.64, 32.58], [0.08, 1.44, 30.64], [1.74, 7.14, 30.64], [-2.01, 5.17, 29.7], [0.18, 9.35, 29.81], [-1.89, 2.43, 29.01], [0.73, 5.18, 29.02], [-6.58, 6.21, 26.86], [3.62, 7.74, 27.01], [-5.1, 3.73, 26.24], [-0.9, 1.98, 26.41], [0.85, 10.16, 25.0], [-0.71, 4.61, 25.41], [-0.4, 8.41, 48.96], [-3.0, 5.55, 48.96], [1.19, 6.33, 47.79], [-2.97, 8.16, 47.79], [-5.78, 8.2, 47.24], [-3.16, 11.01, 47.25], [-2.01, 7.81, 45.15], [-4.64, 5.06, 45.15], [-4.04, 11.47, 44.42], [-6.2, 7.3, 44.42], [-3.98, 8.79, 43.51], [-5.63, 3.09, 43.52], [-0.3, 8.42, 41.57], [-2.92, 5.6, 41.57], [1.25, 6.18, 40.73], [-3.01, 8.31, 40.72], [-5.72, 8.21, 39.87], [-3.11, 11.03, 39.87], [-2.05, 7.83, 37.93], [-4.65, 5.01, 37.93], [-4.08, 11.51, 37.08], [-6.21, 7.25, 37.07], [-3.98, 8.79, 36.22], [-5.63, 3.09, 36.23], [-0.3, 8.42, 34.28], [-2.92, 5.6, 34.29], [1.25, 6.18, 33.44], [-3.01, 8.31, 33.43], [-5.72, 8.21, 32.58], [-3.11, 11.03, 32.58], [-2.05, 7.83, 30.64], [-4.65, 5.01, 30.64], [-4.08, 11.52, 29.8], [-6.22, 7.18, 29.72], [-4.0, 8.81, 28.99], [-5.62, 3.05, 28.98], [-0.31, 8.51, 26.97], [-2.95, 5.55, 26.73], [1.33, 6.21, 26.49], [-3.04, 8.45, 26.34], [-5.66, 8.32, 25.32], [-3.16, 11.12, 24.94]], "relaxed_positions_A": [[-2.13, 6.39, 7.09], [-4.26, 8.52, 7.04], [-4.26, 4.26, 10.03], [-2.13, 6.39, 10.04], [-2.13, 6.39, 13.05], [-4.26, 4.26, 13.05], [-4.26, 4.26, 16.06], [-2.13, 6.39, 16.06], [-2.14, 6.4, 19.08], [-4.27, 4.25, 19.07], [-4.26, 4.31, 22.03], [-2.17, 6.43, 22.05], [-2.13, 10.65, 7.09], [-8.52, 4.26, 7.04], [-4.26, 8.52, 10.03], [-2.13, 10.65, 10.04], [-2.13, 10.65, 13.05], [-4.26, 8.52, 13.05], [-4.26, 8.52, 16.06], [-2.13, 10.65, 16.06], [-2.14, 10.65, 19.07], [-4.27, 8.53, 19.07], [-4.32, 8.49, 22.06], [-2.1, 10.63, 22.07], [-6.39, 6.39, 7.09], [0.0, 4.26, 7.04], [-8.52, 4.26, 10.03], [-6.39, 6.39, 10.04], [-6.39, 6.39, 13.05], [0.0, 0.0, 13.05], [0.0, 0.0, 16.06], [-6.39, 6.39, 16.06], [-6.41, 6.39, 19.07], [-4.27, 12.77, 19.07], [-4.28, 12.78, 22.06], [-6.43, 6.34, 22.01], [2.13, 6.39, 7.09], [0.0, 8.52, 7.04], [0.0, 4.26, 10.03], [2.13, 6.39, 10.04], [2.13, 6.39, 13.05], [0.0, 4.26, 13.05], [0.0, 4.26, 16.06], [2.13, 6.39, 16.06], [2.12, 6.39, 19.08], [-0.02, 4.27, 19.07], [0.0, 4.29, 22.06], [2.12, 6.41, 22.08], [-2.13, 2.13, 7.09], [-4.26, 4.26, 7.04], [0.0, 8.52, 10.03], [-2.13, 2.13, 10.04], [-2.13, 2.13, 13.05], [0.0, 8.52, 13.05], [0.0, 8.52, 16.06], [-2.13, 2.13, 16.06], [-2.14, 2.13, 19.07], [-0.01, 8.53, 19.08], [-0.0, 8.48, 22.07], [-2.13, 2.18, 22.07], [-6.78, 6.27, 48.98], [3.41, 7.66, 48.98], [-5.18, 4.19, 47.81], [-0.83, 1.76, 47.81], [0.63, 10.31, 47.27], [-1.02, 4.61, 47.28], [0.13, 1.41, 45.17], [1.76, 7.17, 45.17], [-1.9, 5.06, 44.44], [0.2, 9.42, 44.44], [-1.83, 2.39, 43.54], [0.78, 5.21, 43.54], [-6.68, 6.28, 41.59], [3.49, 7.71, 41.6], [-5.13, 4.04, 40.75], [-0.87, 1.91, 40.74], [-3.57, 1.81, 39.89], [-0.97, 4.63, 39.89], [0.1, 1.43, 37.95], [1.75, 7.13, 37.95], [-1.93, 5.1, 37.1], [0.2, 9.36, 37.1], [-1.83, 2.39, 36.25], [0.78, 5.21, 36.25], [-6.68, 6.28, 34.3], [3.49, 7.71, 34.31], [-5.13, 4.04, 33.46], [-0.87, 1.91, 33.46], [-3.57, 1.81, 32.6], [-0.97, 4.63, 32.61], [0.1, 1.43, 30.66], [1.75, 7.13, 30.66], [-2.0, 5.17, 29.68], [0.2, 9.32, 29.8], [-1.87, 2.41, 29.02], [0.76, 5.18, 29.02], [-6.56, 6.19, 26.83], [3.67, 7.72, 26.99], [-5.06, 3.69, 26.22], [-0.88, 1.97, 26.39], [0.91, 10.11, 24.94], [-0.69, 4.63, 25.41], [-0.39, 8.4, 48.98], [-2.98, 5.53, 48.98], [1.21, 6.32, 47.81], [-2.96, 8.15, 47.81], [-5.76, 8.18, 47.27], [-3.15, 11.0, 47.28], [-2.0, 7.8, 45.17], [-4.63, 5.04, 45.17], [-4.03, 11.46, 44.44], [-6.19, 7.29, 44.44], [-3.96, 8.78, 43.54], [-5.61, 3.08, 43.54], [-0.29, 8.41, 41.59], [-2.9, 5.58, 41.6], [1.26, 6.17, 40.75], [-3.0, 8.3, 40.74], [-5.7, 8.2, 39.89], [-3.1, 11.02, 39.89], [-2.03, 7.82, 37.95], [-4.64, 5.0, 37.95], [-4.06, 11.49, 37.1], [-6.19, 7.23, 37.1], [-3.96, 8.78, 36.25], [-5.61, 3.08, 36.25], [-0.29, 8.41, 34.3], [-2.9, 5.58, 34.31], [1.26, 6.17, 33.46], [-3.0, 8.3, 33.46], [-5.7, 8.2, 32.6], [-3.1, 11.02, 32.61], [-2.03, 7.82, 30.66], [-4.64, 5.0, 30.66], [-4.08, 11.51, 29.79], [-6.2, 7.16, 29.7], [-3.97, 8.79, 28.98], [-5.6, 3.04, 29.0], [-0.27, 8.5, 26.95], [-2.94, 5.54, 26.71], [1.39, 6.19, 26.47], [-3.0, 8.48, 26.3], [-5.61, 8.3, 25.31], [-3.12, 11.13, 24.85]], "largest_force_eV_per_A": 0.047}, "run_times": ["structure search with the learned potential PET-MAD and D3 (144 atoms): 166 s on 16 vCPUs (AMD EPYC).", "r²SCAN+rVV10 potentials and edges of a bulk crystal in our DFT code, 2 runs (2 to 12 atoms): 4 to 6 s each on 16 vCPUs (AMD EPYC).", "HSE06 band edges of a bulk crystal in our DFT code, 2 runs (2 to 12 atoms): 4 to 18 s each on 16 vCPUs (AMD EPYC).", "r²SCAN+rVV10 relaxation of a slab in our DFT code, 3 runs (60 to 144 atoms): 27 to 331 s each on 16 vCPUs (AMD EPYC, Intel Xeon).", "r²SCAN+rVV10 single point of a slab in our DFT code, 3 runs (60 to 144 atoms): 37 to 109 s each on 16 vCPUs (AMD EPYC, Intel Xeon)."]}